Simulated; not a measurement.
{"material": "Fm-3m RbH(100) on Fm-3m GeTe(100)", "family": "junctions of semiconductors and insulators", "design": {"substrate": "GeTe Fm-3m", "film": "RbH", "fit": 1}, "method": "One abrupt interface between two stoichiometric slabs in vacuum, at 0 K, with the film strained to the substrate. Indices are on the axes of each space group's standard setting. Each crystal was relaxed beforehand in r²SCAN+rVV10 in VASP. The learned potential PET-MAD ranked its faces and endings, and with D3 chose the arrangement, and but for magnetic metals and some other magnets set the film's thinning and inner displacements and each slab's far face, which DFT holds as they are. r²SCAN+rVV10 in our DFT code (PAW, 480 eV, dipole correction) relaxed up to 6 Å on each side of the interface, and the same atoms of each slab alone, for up to three pairs of endings. The values are those of the pair with the highest work of separation less the cost of its two cuts, which is the potential's less what the bare slabs gain in DFT. Band edges are those of the unstrained bulk crystals in HSE06, plus any spin–orbit shift from r²SCAN in VASP, lined up by the atoms' potentials in each slab's middle, and followed to the interface along any field there.", "check_against_measurements": {"summary": "The valence offsets were compared with published measurements on 103 pairs, whatever face was measured, and the conduction offsets on 40, many of them derived from measured gaps. They were 0.91 and 0.93 eV off (root mean square). Half of the valence offsets were within 0.38 eV, but 19 missed by over 1 eV, and the worst by 3.9 eV. Sorted afterwards, those with a face that is said to be made neutral by a partly filled plane, or with a warning of a field, did no better than predicting no change, and those with a gap of over 6 eV were about 1.2 eV off. The work and the dipole are unchecked. About a fifth of the library was added after this comparison: most of its magnets, ordered alloys and semimetals, every crystal of over 24 atoms, and those with Pr, Nd or a noble gas.", "properties": {"valence offset": {"bar": "missed, with a mean error in a change of 0.92 eV, against a bar of 0.35 and 1.76 for predicting no change", "least_change_taken_as_resolved": "0.95 eV"}, "conduction offset": {"bar": "missed, with a mean error in a change of 0.70 eV, against a bar of 0.35 and 1.42 for predicting no change", "least_change_taken_as_resolved": "0.95 eV"}}}, "known_limit": "Our DFT code often warns that a k-mesh, which is shifted off Γ, lacks the crystal's symmetry. For 107 bulk crystals with that warning, the HSE06 gaps were within 0.1 eV of VASP's. Its effect on the slabs is untested.", "warnings": ["Spin–orbit coupling may close or invert GeTe's gap, which these edges don't allow for, so they may be out by a few tenths of an eV.", "Nothing tests how far the two crystals would react in time, or whether this interface could be grown. Other faces, endings or oxygen contents can give very different values."], "substrate": {"formula": "GeTe", "space_group": "Fm-3m", "lattice_lengths_A": [5.945, 5.945, 5.945], "face": "(100)", "cells_in_the_ending": 1, "outer_planes_before_relaxing": "GeTe, GeTe at 3.0 Å", "on_the_relaxed_bare_face": "each element's outermost atom lies at a depth of 0.0 Å for Te and 0.2 Å for Ge", "hse06_gap_eV": 0.28, "r2scan_rvv10_gap_without_spin_orbit_coupling_eV": 0.12, "spin_orbit_coupling_included": true, "bare_ionisation_energy_eV": 4.28, "bare_electron_affinity_eV": 3.99}, "film": {"formula": "RbH", "space_group": "Fm-3m", "lattice_lengths_A": [5.961, 5.961, 5.961], "face": "(100)", "cells_in_the_ending": 1, "outer_planes_before_relaxing": "RbH, RbH at 3.0 Å", "on_the_relaxed_bare_face": "each element's outermost atom lies at a depth of 0.0 Å for Rb and 0.1 Å for H", "note": "The lattice lengths are the unstrained crystal's, and the bare levels the strained film's.", "hse06_gap_eV": 3.9, "r2scan_rvv10_gap_without_spin_orbit_coupling_eV": 3.24, "spin_orbit_coupling_included": true, "bare_ionisation_energy_eV": 3.98, "bare_electron_affinity_eV": 0.07}, "fit": "1 cell of RbH(100) on 1 of GeTe(100), with [01-1] along [011], in 17.7 Å² and 30 atoms; the film is strained by −0.3% and −0.3% in the plane and +0.2% along its normal", "values": {"valence_offset_eV": -0.63, "conduction_offset_eV": 2.99, "work_of_separation_J_per_m2": 0.3, "shortest_distance_across_A": 3.7, "interface_dipole_eV": -0.93, "alignment": "straddling (type I), with the lower conduction edge in GeTe and the higher valence edge in GeTe"}, "standard_errors": {}, "definitions": {"valence_offset_eV": "The film's valence edge less the substrate's.", "conduction_offset_eV": "The film's conduction edge less the substrate's.", "work_of_separation_J_per_m2": "The energy to part the interface into two relaxed slabs, with the film still strained.", "shortest_distance_across_A": "The shortest distance between an atom of the substrate and one of the film.", "interface_dipole_eV": "How far joining raises the film's levels against the substrate's, from where a common vacuum level puts them."}, "search": ["the learned potential PET-MAD, with D3's dispersion, relaxed 32 placings, and has a work of separation of 0.42 J/m² for this one", "GeTe ends, before relaxing and in one cell of its face, in GeTe, GeTe at 3.0 Å", "RbH ends, before relaxing and in one cell of its face, in RbH, RbH at 3.0 Å"], "other_endings": [], "bonding": "shortest distance across 3.70 Å (Rb–Te, the film's atom first); contacts within 1.17 times their covalent radii and 0.7 Å of both atoms' shortest: Rb–Te 11.3 per nm² at 3.70–4.09 Å", "structure": {"cell_A": [[4.204, 0.0, 0.0], [0.0, 4.204, 0.0], [0.0, 0.0, 56.0]], "symbols": "Ge Te Ge Te Ge Te Ge Te Ge Te Ge Te Ge Te Ge Te Rb H Rb H Rb H Rb H Rb H Rb H Rb H", "substrate_atoms": 16, "positions_from_the_learned_potential_A": [[2.1, 2.27, 7.15], [0.0, 4.08, 6.98], [4.2, 0.09, 9.82], [2.1, 2.0, 9.94], [2.1, 2.1, 12.96], [0.0, 0.0, 12.96], [0.0, 0.0, 15.93], [2.1, 2.1, 15.93], [2.1, 2.1, 18.9], [0.0, 0.0, 18.9], [0.0, 0.0, 21.88], [2.1, 2.1, 21.88], [2.1, 2.04, 24.94], [4.2, 0.11, 24.93], [0.0, 4.07, 27.69], [2.1, 2.26, 27.81], [2.16, 0.39, 49.02], [0.06, 2.49, 48.94], [0.07, 2.5, 46.03], [2.16, 0.39, 46.05], [2.17, 0.39, 43.05], [0.06, 2.49, 43.05], [0.06, 2.49, 40.06], [2.17, 0.39, 40.06], [2.17, 0.39, 37.07], [0.06, 2.49, 37.07], [0.06, 2.48, 34.06], [2.15, 0.38, 34.17], [2.14, 0.36, 31.03], [0.03, 2.5, 31.26]], "relaxed_positions_A": [[2.1, 2.27, 7.15], [0.0, 4.08, 6.98], [4.2, 0.09, 9.82], [2.1, 2.0, 9.94], [2.1, 2.1, 12.96], [0.0, 0.0, 12.96], [0.0, 0.0, 15.93], [2.1, 2.1, 15.93], [2.1, 2.1, 18.9], [0.0, 0.0, 18.9], [0.0, 0.0, 21.88], [2.1, 2.1, 21.88], [2.1, 1.97, 25.01], [4.2, 0.03, 24.92], [0.01, 3.96, 27.69], [2.1, 2.13, 27.82], [2.15, 0.4, 49.0], [0.05, 2.5, 48.93], [0.06, 2.51, 46.02], [2.15, 0.4, 46.03], [2.15, 0.4, 43.03], [0.05, 2.5, 43.03], [0.05, 2.5, 40.04], [2.15, 0.4, 40.04], [2.15, 0.4, 37.06], [0.05, 2.5, 37.06], [0.05, 2.5, 34.08], [2.15, 0.4, 34.08], [2.14, 0.4, 31.09], [0.03, 2.55, 31.12]], "largest_force_eV_per_A": 0.024}, "run_times": ["structure search with the learned potential PET-MAD and D3 (30 atoms): 68 s on 16 vCPUs (AMD EPYC).", "r²SCAN+rVV10 potentials and edges of a bulk crystal in our DFT code, 2 runs (2 atoms): 3 to 5 s each on 16 vCPUs (AMD EPYC).", "HSE06 band edges of a bulk crystal in our DFT code, 2 runs (2 atoms): 5 s each on 16 vCPUs (AMD EPYC).", "r²SCAN+rVV10 relaxation of a slab in our DFT code, 3 runs (14 to 30 atoms): 9 to 87 s each on 16 vCPUs (AMD EPYC, Intel Xeon).", "r²SCAN+rVV10 single point of a slab in our DFT code, 3 runs (14 to 30 atoms): 5 to 19 s each on 16 vCPUs (AMD EPYC)."]}